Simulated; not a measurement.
{"material": "Pnma TiB(001) on P3₁21 Te(10-10)", "family": "metals on semiconductors and insulators", "design": {"substrate": "Te", "film": "TiB", "fit": 1}, "method": "One abrupt interface between two stoichiometric slabs in vacuum, at 0 K, with the film strained to the substrate. Indices are on the axes of each space group's standard setting. Each crystal was relaxed beforehand in r²SCAN+rVV10 in VASP. The learned potential PET-MAD ranked its faces and endings, and with D3 chose the arrangement, and but for magnetic metals and some other magnets set the film's thinning and inner displacements and each slab's far face, which DFT holds as they are. r²SCAN+rVV10 in our DFT code (PAW, 480 eV, dipole correction) relaxed up to 6 Å on each side of the interface, and the same atoms of each slab alone, for up to three pairs of endings. The values are those of the pair with the highest work of separation less the cost of its two cuts, which is the potential's less what the bare slabs gain in DFT. Band edges are those of the unstrained bulk crystals in HSE06, plus any spin–orbit shift from r²SCAN in VASP, lined up by the atoms' potentials in each slab's middle, and followed to the interface along any field there.", "check_against_measurements": {"summary": "The barriers were compared with published measurements on 249 pairs, whatever face was measured and with a pair's two barriers related by its measured gap, and were 0.45 eV off for electrons and 0.53 for holes (root mean square), with the largest misses on wide gaps. Their differences between two substrates under one metal beat predicting none, though for electrons only narrowly without the gaps of over 5 eV, but those between two metals on one substrate didn't: they were 0.44 eV off against 0.38, though 70% of those measured at 0.2 eV or more had the right sign. The works were compared with those of 62 pairs, mostly from liquid drops on ceramics or glass and then raised by 28% (the median by which the solid metals' calculated surface energies exceed their liquids' measured surface tensions), and were 0.76 J/m² too high on average, most of all on nitrides, SiC and diamond, and their differences were worse than predicting none (1.04 against 0.54 J/m²). The dipole is unchecked. Where two metals' barriers were calculated to differ by 0.65 eV or more, the measured difference was typically a third of that, so a ranking of metals is the calculation's, and may not hold in real contacts. The 25 electron barriers that were calculated at 0.6 eV or less, with 1.5 eV or more for holes, were 0.5 eV too low on average. About a fifth of the library was added after this comparison: most of its magnets, ordered alloys and semimetals, every crystal of over 24 atoms, and those with Pr, Nd or a noble gas. Eleven electron barriers with those metals, seven of them Cr's, were then 0.77 eV off, or 0.43 without Cr on BN, which was 2.2 eV too low. Three more were stopped unfinished.", "properties": {"electron barrier": {"bar": "missed, with an error in a change of substrate of 0.63 eV, against a bar of 0.40 and 1.31 for predicting no change", "least_change_taken_as_resolved": "0.65 eV"}, "hole barrier": {"bar": "missed, with an error in a change of substrate of 0.80 eV, against a bar of 0.40 and 1.71 for predicting no change", "least_change_taken_as_resolved": "0.8 eV"}}, "failed": {"a barrier's change between two metals on one substrate": "an error of 0.44 eV, against a bar of 0.40 and 0.38 for predicting no change", "work of separation": "an error in a change of 1.04 J/m², against a bar of 0.45 and 0.54 for predicting no change"}}, "known_limit": "Against measurements of liquid metals on crystals with a gap, this method's works of separation did worse than predicting no change. They are those of ideal, clean faces, and can be many times the measured ones, above all on diamond, SiC and nitrides.", "warnings": ["Nothing tests how far the two crystals would react in time, or whether this interface could be grown. Other faces, endings or oxygen contents can give very different values."], "caution": "Some of these results are doubtful; see the notes after them.", "substrate": {"formula": "Te", "space_group": "P3_121", "lattice_lengths_A": [4.467, 4.467, 5.95], "face": "(10-10)", "cells_in_the_ending": 1, "outer_planes_before_relaxing": "Te, Te at 1.0 Å, Te at 2.1 Å", "hse06_gap_eV": 0.41, "r2scan_rvv10_gap_without_spin_orbit_coupling_eV": 0.34, "spin_orbit_coupling_included": true, "bare_ionisation_energy_eV": 4.7, "bare_electron_affinity_eV": 4.29}, "film": {"formula": "TiB", "space_group": "Pnma", "lattice_lengths_A": [6.101, 3.047, 4.554], "face": "(001)", "cells_in_the_ending": 1, "outer_planes_before_relaxing": "TiB, TiB at 1.1 Å, TiB at 2.3 Å", "on_the_relaxed_bare_face": "each element's outermost atom lies at a depth of 0.0 Å for Ti and 0.4 Å for B", "note": "The lattice lengths are the unstrained crystal's, and the bare levels the strained film's.", "bare_work_function_eV": 3.64}, "fit": "3 cells of TiB(001) on 2 of Te(10-10), with [100] along [0001], in 53.2 Å² and 108 atoms; the film is strained by −2.3% and −2.5% in the plane and +1.1% along its normal", "values": {"electron_barrier_eV": 0.28, "hole_barrier_eV": 0.13, "work_of_separation_J_per_m2": 2.38, "shortest_distance_across_A": 2.35, "interface_dipole_eV": -0.93}, "standard_errors": {}, "definitions": {"electron_barrier_eV": "The substrate's conduction edge less the Fermi level.", "hole_barrier_eV": "The Fermi level less the substrate's valence edge.", "work_of_separation_J_per_m2": "The energy to part the interface into two relaxed slabs, with the film still strained.", "shortest_distance_across_A": "The shortest distance between an atom of the substrate and one of the film.", "interface_dipole_eV": "How far joining raises the film's levels against the substrate's, from where a common vacuum level puts them."}, "search": ["the learned potential PET-MAD, with D3's dispersion, relaxed 48 placings of 3 pairs of endings, and has a work of separation of 2.68 J/m² for this one", "Te ends, before relaxing and in one cell of its face, in Te, Te at 1.0 Å, Te at 2.1 Å", "TiB ends, before relaxing and in one cell of its face, in TiB, TiB at 1.1 Å, TiB at 2.3 Å"], "other_endings": ["in the same DFT with TiB ending in TiB, TiB at 1.3 Å, TiB at 2.3 Å, which ranks 0.21 J/m² behind: electron barrier 0.39 eV, hole barrier 0.02 eV, dipole −1.13 eV and work of separation 2.09 J/m², with a bare work function of 3.55 eV for TiB and B–Te nearest across (its joined cell's furthest atom, of Te, moved 1.44 Å; less sure, for a rearranged joined cell)", "in the same DFT with TiB ending in B, TiB at 1.0 Å, TiB at 2.2 Å, which ranks 0.39 J/m² behind: electron barrier 0.00 eV, hole barrier 0.41 eV, dipole −0.43 eV and work of separation 2.19 J/m², with a bare work function of 3.86 eV for TiB and B–Te nearest across (its joined cell's furthest atom, of Te, moved 3.00 Å; less sure, for charge in r²SCAN's own bands, a negative barrier and a rearranged joined cell)"], "bonding": "shortest distance across 2.35 Å (B–Te, the film's atom first); contacts within 1.17 times their covalent radii and 0.7 Å of both atoms' shortest: B–Te 3.8 per nm² at 2.35–2.36 Å, Ti–Te 18.8 per nm² at 2.49–2.96 Å", "structure": {"cell_A": [[0.0, 5.95, 0.0], [-8.933, 0.0, 0.0], [0.0, 0.0, 50.4]], "symbols": "Te Te Te Te Te Te Te Te Te Te Te Te Te Te Te Te Te Te Te Te Te Te Te Te Te Te Te Te Te Te Te Te Te Te Te Te Ti B B Ti Ti B B Ti Ti B B Ti Ti B B Ti Ti B B Ti Ti B B Ti Ti B B Ti Ti B B Ti Ti B B Ti Ti B B Ti Ti B B Ti Ti B B Ti Ti B B Ti Ti B B Ti Ti B B Ti Ti B B Ti Ti B B Ti Ti B B Ti", "substrate_atoms": 36, "positions_from_the_learned_potential_A": [[-1.72, 5.84, 7.3], [-3.4, 1.9, 8.21], [-1.65, 3.88, 9.33], [-3.89, 5.94, 11.22], [-1.18, 1.98, 12.24], [-3.87, 3.97, 13.26], [-1.64, 0.0, 15.08], [-3.42, 1.98, 16.1], [-1.64, 3.97, 17.13], [-3.87, 0.0, 18.95], [-1.18, 1.98, 19.97], [-3.87, 3.97, 21.0], [-1.64, 0.0, 22.81], [-3.42, 1.98, 23.84], [-1.18, 4.54, 25.15], [-4.23, 0.77, 26.2], [-1.84, 1.42, 28.97], [-4.41, 4.27, 28.44], [-6.18, 5.84, 7.3], [-7.86, 1.9, 8.21], [-6.12, 3.88, 9.33], [-8.36, 5.94, 11.22], [-5.65, 1.98, 12.24], [-8.34, 3.97, 13.26], [-6.11, 0.0, 15.08], [-7.88, 1.98, 16.1], [-6.11, 3.97, 17.13], [-8.34, 0.0, 18.95], [-5.65, 1.98, 19.97], [-8.34, 3.97, 21.0], [-6.11, 0.0, 22.81], [-7.88, 1.98, 23.84], [-5.68, 4.52, 25.12], [-8.69, 0.86, 26.22], [-6.32, 1.6, 29.03], [-8.03, 4.35, 28.41], [-6.23, 2.58, 43.1], [-4.74, 1.01, 42.81], [-6.23, 0.56, 42.12], [-4.74, 4.79, 41.94], [-4.74, 1.82, 40.74], [-6.23, 3.56, 40.66], [-4.74, 3.92, 39.76], [-6.22, 5.67, 39.64], [-6.22, 2.68, 38.48], [-4.74, 0.94, 38.35], [-6.22, 0.57, 37.46], [-4.74, 4.78, 37.34], [-4.74, 1.8, 36.18], [-6.22, 3.55, 36.06], [-4.74, 3.91, 35.16], [-6.22, 5.65, 35.04], [-6.22, 2.69, 33.86], [-4.74, 0.94, 33.75], [-6.23, 0.57, 32.86], [-4.74, 4.79, 32.76], [-4.74, 1.75, 31.56], [-6.23, 3.51, 31.46], [-4.7, 3.83, 30.71], [-6.22, 5.43, 30.35], [-0.27, 2.58, 43.1], [-7.71, 1.01, 42.81], [-0.27, 0.56, 42.12], [-7.71, 4.79, 41.94], [-7.72, 1.82, 40.74], [-0.27, 3.56, 40.66], [-7.71, 3.92, 39.76], [-0.27, 5.67, 39.64], [-0.27, 2.68, 38.48], [-7.71, 0.94, 38.35], [-0.27, 0.57, 37.46], [-7.71, 4.78, 37.34], [-7.71, 1.8, 36.18], [-0.27, 3.55, 36.06], [-7.71, 3.91, 35.16], [-0.26, 5.66, 35.05], [-0.26, 2.68, 33.9], [-7.71, 0.93, 33.76], [-0.27, 0.58, 32.87], [-7.71, 4.79, 32.76], [-7.72, 1.76, 31.58], [-0.28, 3.54, 31.51], [-7.75, 3.84, 30.69], [-0.33, 5.56, 30.42], [-3.25, 2.58, 43.1], [-1.76, 1.01, 42.81], [-3.25, 0.56, 42.12], [-1.76, 4.79, 41.94], [-1.76, 1.82, 40.74], [-3.25, 3.56, 40.66], [-1.76, 3.92, 39.76], [-3.25, 5.67, 39.64], [-3.25, 2.68, 38.48], [-1.76, 0.94, 38.35], [-3.25, 0.57, 37.46], [-1.76, 4.78, 37.34], [-1.76, 1.8, 36.18], [-3.25, 3.55, 36.06], [-1.76, 3.91, 35.17], [-3.25, 5.66, 35.05], [-3.26, 2.68, 33.89], [-1.76, 0.94, 33.79], [-3.25, 0.58, 32.86], [-1.76, 4.79, 32.83], [-1.75, 1.83, 31.65], [-3.24, 3.54, 31.52], [-1.76, 3.93, 30.76], [-3.2, 5.54, 30.44]], "relaxed_positions_A": [[-1.72, 5.84, 7.3], [-3.4, 1.9, 8.21], [-1.65, 3.88, 9.33], [-3.89, 5.94, 11.22], [-1.18, 1.98, 12.24], [-3.87, 3.97, 13.26], [-1.64, 0.0, 15.08], [-3.42, 1.98, 16.1], [-1.64, 3.97, 17.13], [-3.87, 0.0, 18.95], [-1.18, 1.98, 19.97], [-3.87, 3.97, 21.0], [-1.64, 0.0, 22.81], [-3.42, 1.98, 23.84], [-1.21, 4.5, 25.08], [-4.16, 0.78, 26.16], [-1.81, 1.44, 29.01], [-4.36, 4.26, 28.47], [-6.18, 5.84, 7.3], [-7.86, 1.9, 8.21], [-6.12, 3.88, 9.33], [-8.36, 5.94, 11.22], [-5.65, 1.98, 12.24], [-8.34, 3.97, 13.26], [-6.11, 0.0, 15.08], [-7.88, 1.98, 16.1], [-6.11, 3.97, 17.13], [-8.34, 0.0, 18.95], [-5.65, 1.98, 19.97], [-8.34, 3.97, 21.0], [-6.11, 0.0, 22.81], [-7.88, 1.98, 23.84], [-5.69, 4.51, 25.07], [-8.65, 0.82, 26.17], [-6.26, 1.58, 29.08], [-8.02, 4.33, 28.45], [-6.23, 2.56, 43.14], [-4.74, 0.99, 42.85], [-6.23, 0.54, 42.16], [-4.74, 4.77, 41.98], [-4.74, 1.8, 40.78], [-6.23, 3.54, 40.7], [-4.74, 3.9, 39.8], [-6.23, 5.64, 39.68], [-6.23, 2.66, 38.51], [-4.74, 0.92, 38.39], [-6.23, 0.55, 37.5], [-4.74, 4.76, 37.38], [-4.74, 1.78, 36.22], [-6.23, 3.53, 36.1], [-4.74, 3.89, 35.2], [-6.23, 5.63, 35.08], [-6.23, 2.67, 33.88], [-4.74, 0.91, 33.79], [-6.23, 0.55, 32.9], [-4.74, 4.77, 32.8], [-4.73, 1.74, 31.61], [-6.23, 3.5, 31.51], [-4.7, 3.83, 30.75], [-6.23, 5.38, 30.34], [-0.28, 2.56, 43.14], [-7.72, 0.99, 42.85], [-0.27, 0.54, 42.16], [-7.72, 4.77, 41.98], [-7.72, 1.8, 40.78], [-0.27, 3.54, 40.7], [-7.72, 3.9, 39.8], [-0.27, 5.64, 39.68], [-0.27, 2.66, 38.51], [-7.72, 0.92, 38.39], [-0.27, 0.55, 37.5], [-7.72, 4.76, 37.38], [-7.72, 1.78, 36.22], [-0.27, 3.53, 36.1], [-7.71, 3.89, 35.2], [-0.27, 5.63, 35.09], [-0.26, 2.66, 33.93], [-7.71, 0.91, 33.78], [-0.27, 0.55, 32.9], [-7.72, 4.77, 32.8], [-7.72, 1.74, 31.61], [-0.28, 3.51, 31.58], [-7.76, 3.83, 30.74], [-0.36, 5.52, 30.43], [-3.25, 2.56, 43.14], [-1.76, 0.99, 42.85], [-3.25, 0.54, 42.16], [-1.76, 4.77, 41.98], [-1.76, 1.8, 40.78], [-3.25, 3.54, 40.7], [-1.76, 3.9, 39.8], [-3.25, 5.64, 39.68], [-3.25, 2.66, 38.51], [-1.76, 0.92, 38.39], [-3.25, 0.55, 37.5], [-1.76, 4.76, 37.38], [-1.76, 1.78, 36.22], [-3.25, 3.53, 36.1], [-1.76, 3.89, 35.21], [-3.26, 5.63, 35.09], [-3.26, 2.66, 33.93], [-1.76, 0.92, 33.82], [-3.25, 0.55, 32.9], [-1.76, 4.76, 32.87], [-1.76, 1.8, 31.69], [-3.24, 3.51, 31.59], [-1.76, 3.86, 30.82], [-3.17, 5.51, 30.44]], "largest_force_eV_per_A": 0.039}, "notes_on_the_results": {"warnings": ["The joined cell has rearranged, moving an atom of Te in Te by 1.6 Å, and another search could end elsewhere.", "The crystals have begun to react or mix, and the values include that. These atoms have lost at least half of their shortest bonds to their own crystal, and are bonded to the other: 1 Te of Te (from Te to Ti)."]}, "run_times": ["structure search with the learned potential PET-MAD and D3 (108 atoms): 223 s on 16 vCPUs (AMD EPYC).", "r²SCAN+rVV10 potentials and edges of a bulk crystal in our DFT code (3 atoms): 4 s on 16 vCPUs (AMD EPYC).", "HSE06 band edges of a bulk crystal in our DFT code (3 atoms): 7 s on 16 vCPUs (AMD EPYC).", "r²SCAN+rVV10 relaxation of a slab in our DFT code, 7 runs (36 to 108 atoms): 40 to 334 s each on 16 vCPUs (AMD EPYC).", "r²SCAN+rVV10 single point of a slab in our DFT code, 7 runs (36 to 108 atoms): 57 to 422 s each on 16 vCPUs (AMD EPYC)."]}